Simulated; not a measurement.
{"series": "Adsorption of the compounds MCl4 on Si(100)-(2×1), with one Cl on each dimer atom, beyond DFT", "what_changes": "the central atom M", "about": "These values are gathered from the members' own records, and the series may have further members that aren't given here. A pair of members is compared in the methods that have both. The methods disagree on it if two put it in opposite orders, each by more than any stated margin, and it's otherwise too close to tell if one is within that margin. Signs are counted likewise. A percentage is null where the mean size is within the margin. Agreement between methods doesn't show that they're right.", "quantities": [{"quantity": "adsorption energy, in eV", "methods_and_checks": ["Plane-wave PAW DFT, with one adsorbate in a periodic slab's cell. A learned potential proposed the poses, r²SCAN+rVV10 relaxed the best, and the other functionals took its lowest structure, which they relaxed again on metals and left as it was elsewhere, so another form may be lower in them. Each value is for the lowest structure found in which the adsorbate stays whole, counted from the clean slab and the free adsorbate, and is negative for binding. A member that reacted in every start, or in effect in its lowest structure, is missing. Reactions weren't searched for and no barrier was calculated, so a member with no remark on a lower product may be only metastable too. Members can also differ in their cell, as each one's coverage shows, and unlike surfaces in their slab's thickness and in how fully they're ended. The methods beyond DFT are single points on r²SCAN+rVV10's structures. The RPA takes the whole slab and PBEsol's orbitals, and rSE adds renormalised single excitations. A CCSD(T)-corrected value is RPA+rSE's on the slab, or failing that r²SCAN+rVV10's, plus CCSD(T)'s difference from it on a capped cluster."], "members": [{"member": "SiCl4", "note": "0.8 per nm²; no bond to the surface; in r²SCAN+rVV10 its class is unchecked against measurements; in CCSD(T) its class is unchecked against measurements", "CCSD(T)-corrected": -0.28, "RPA+rSE": -0.28, "RPA": -0.23, "r²SCAN+rVV10": -0.28, "rev-vdW-DF2": -0.26, "RPBE-D3": -0.25, "HSE06-D3": -0.36, "ωB97M-V": -0.32}, {"member": "ZrCl4", "note": "0.8 per nm²; no bond to the surface; in r²SCAN+rVV10 its class is unchecked against measurements; in CCSD(T) its class is unchecked against measurements", "CCSD(T)-corrected": -0.36, "RPA+rSE": -0.35, "RPA": -0.29, "r²SCAN+rVV10": -0.34, "rev-vdW-DF2": -0.3, "RPBE-D3": -0.29, "HSE06-D3": -0.45, "ωB97M-V": -0.39}, {"member": "HfCl4", "note": "0.8 per nm²; no bond to the surface; in r²SCAN+rVV10 its class is unchecked against measurements; in CCSD(T) its class is unchecked against measurements", "CCSD(T)-corrected": -0.34, "RPA+rSE": -0.34, "RPA": -0.28, "r²SCAN+rVV10": -0.34, "rev-vdW-DF2": -0.29, "RPBE-D3": -0.29, "HSE06-D3": -0.44, "ωB97M-V": -0.38}], "agreement": {"margin": 0.05, "all methods": {"on_each_member's_sign": {"agree": 3, "disagree": 0}, "on_each_pair's_order": {"agree": 0, "disagree": 0, "too_close_to_tell": 3}}, "RPA+rSE against CCSD(T)-corrected": {"on_each_member's_sign": {"agree": 3, "disagree": 0}, "on_each_pair's_order": {"agree": 2, "disagree": 0, "too_close_to_tell": 1}, "mean_difference": 0.00333, "mean_absolute_difference_as_percent_of_the_mean_size": 1.0, "mean_absolute_difference_in_changes_between_members_as_percent_of_their_mean_size": 12.5}, "RPA against CCSD(T)-corrected": {"on_each_member's_sign": {"agree": 3, "disagree": 0}, "on_each_pair's_order": {"agree": 1, "disagree": 0, "too_close_to_tell": 2}, "mean_difference": 0.06, "mean_absolute_difference_as_percent_of_the_mean_size": 18.4, "mean_absolute_difference_in_changes_between_members_as_percent_of_their_mean_size": 25.0}, "r²SCAN+rVV10 against CCSD(T)-corrected": {"on_each_member's_sign": {"agree": 3, "disagree": 0}, "on_each_pair's_order": {"agree": 2, "disagree": 0, "too_close_to_tell": 1}, "mean_difference": 0.00667, "mean_absolute_difference_as_percent_of_the_mean_size": 2.0, "mean_absolute_difference_in_changes_between_members_as_percent_of_their_mean_size": 25.0}, "rev-vdW-DF2 against CCSD(T)-corrected": {"on_each_member's_sign": {"agree": 3, "disagree": 0}, "on_each_pair's_order": {"agree": 0, "disagree": 0, "too_close_to_tell": 3}, "mean_difference": 0.0433, "mean_absolute_difference_as_percent_of_the_mean_size": 13.3, "mean_absolute_difference_in_changes_between_members_as_percent_of_their_mean_size": 50.0}, "RPBE-D3 against CCSD(T)-corrected": {"on_each_member's_sign": {"agree": 3, "disagree": 0}, "on_each_pair's_order": {"agree": 0, "disagree": 0, "too_close_to_tell": 3}, "mean_difference": 0.05, "mean_absolute_difference_as_percent_of_the_mean_size": 15.3, "mean_absolute_difference_in_changes_between_members_as_percent_of_their_mean_size": 50.0}, "HSE06-D3 against CCSD(T)-corrected": {"on_each_member's_sign": {"agree": 3, "disagree": 0}, "on_each_pair's_order": {"agree": 2, "disagree": 0, "too_close_to_tell": 1}, "mean_difference": -0.09, "mean_absolute_difference_as_percent_of_the_mean_size": 27.6, "mean_absolute_difference_in_changes_between_members_as_percent_of_their_mean_size": 25.0}, "ωB97M-V against CCSD(T)-corrected": {"on_each_member's_sign": {"agree": 3, "disagree": 0}, "on_each_pair's_order": {"agree": 2, "disagree": 0, "too_close_to_tell": 1}, "mean_difference": -0.0367, "mean_absolute_difference_as_percent_of_the_mean_size": 11.2, "mean_absolute_difference_in_changes_between_members_as_percent_of_their_mean_size": 12.5}}}]}